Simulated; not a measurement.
{"subject": "A substitution in water: the Si–O bond of Si(OSiH₃)₃–OH, attacked in water by H₃O⁺ (hydrolysis), with 3 further water molecules", "context": "The cluster is a free molecule that stands for one site of SiO₂, with no lattice to hold it. The etchant is met in acid baths. Clusters and etchants are crossed systematically, so this needn't be a workable etch, and one step's rate isn't a film's etch rate.", "cluster_smiles": "[SiH3]O[Si:1](O[SiH3])(O[SiH3])[OH:2]", "etchant_smiles": "[OH3+:3]", "numbered_atoms": "1 is the centre, 2 leaves it, and 3 or an atom like it attacks. Protons on N, O, S and halogens are free to move, so the names are of the starting forms.", "total_charge": 1, "method": {"search": "A learned potential (OrbMol-v2), with a correction for the solvent that we fitted to DFT, searched at random for the complexes, intermediates and saddles, with protons passing directly or by way of the other molecules. It kept only paths on which the named etchant breaks the named bond, though a water may bind the centre too, and which leave the cluster's other bonds whole. So an attack by another of the molecules, on another bond or on a capping group may be faster. Most of that search ran on a quicker network that we taught to copy the potential, which then refined the lowest. All structures are closed shells, so no path by way of radicals, or of the solid's own electrons and holes, was searched.", "structures_and_vibrations": "B3LYP-D4 in PySCF, in a C-PCM continuum of water with SMD's radii (but at least 2 Å for metals), then converged the lowest candidates, followed each saddle downhill to both its ends by relaxations in short steps, and gave the vibrations, by differences of its forces. Its basis is def2-SVP on H to F, and def2-TZVP on heavier atoms without the main groups' f functions, with diffuse functions on N, chalcogens and halogens. Every structure, vibration and energy here is from DFT or beyond. ", "energies": "Final energies are single points by PySCF, in the def2-TZVPD basis with density fitting, in SMD's continuum of water at 25 °C, with SMD18's radii for Br and I and at least 2 Å for each metal. Elements past Kr have def2's scalar-relativistic core potentials, and there is no other relativity, no spin–orbit coupling and no counterpoise correction. The second continuum is C-PCM, with 1.2 times the van der Waals radii (1.32 Å for H, and at least 2.4 Å for metals) and no surface tensions. The values in a vacuum are on the same structures. There most ions with two or more negative charges don't bind their last electrons, which only the basis holds in.", "charges_and_bond_orders": "Charges, Wiberg's bond orders (both in intrinsic atomic orbitals) and frontier levels are ωB97M-V's in SMD. Atoms are numbered by their lines in that point's own structure, and angles are in degrees.", "free_energies": "A free energy adds to each method's energy the zero-point and thermal terms of a rigid rotor and harmonic oscillator, with Grimme's free-rotor entropy for soft modes, at 1 mol/L. Each state is the lowest arrangement that was found for it, with no symmetry number or entropy of conformers, so values are for one bond. Changes of conformer and of hydrogen bonds, the moves of protons away from an intermediate's centre or within the reactants' and products' complexes, and a metal's uptake of water are all taken to be fast.", "barriers_and_rates": "The barrier is the largest rise in free energy along the path, from the separate reactants, their complex, or any intermediate that is reached before that rise's top. B3LYP-D4, with estimated thermal terms, judges which minima off the path are so reached. But where such a minimum seemed deep enough to raise the barrier, and its way in lay within about 30 kJ/mol of that top, ωB97M-V at 25 °C settles it for all methods. Every method's barrier is along the path that is lowest by ωB97M-V, which needn't be its own lowest. Rates are Eyring's, with no tunnelling or recrossing. The continuum is that of pure water at 25 °C at every temperature, which is a rough stand-in for a hot or concentrated bath, and its own entropy is counted in the energy. Bringing molecules together costs a gas's entropy here, so a barrier from the separate reactants probably grows too fast with temperature, by roughly 15 kJ/mol in 100 K, and these rates give no reliable activation energy."}, "known_errors": "These calculations missed their check against measurements, in every method. On 31 measured rates of molecules in water, ωB97M-V's barriers are 13 kJ/mol (17%) off on average, which is over a hundredfold in rate. It orders 49 of 53 clearly different pairs of molecules' rates rightly, but its differences are about as far off as the measured ones are large. Against 19 etch rates of Si, Ge and their compounds, each taken as one site's barrier, it's 27 kJ/mol (30%) off, and orders only 16 of 21 clear pairs rightly, so it doesn't predict selectivities. Its 22 activation energies are 30 kJ/mol (51%) too low on average. No molecule tested an oxidation, fluoride's attack on Si, or any bond of Si or Ge but Si–O, and nothing tested HfO₂, ZrO₂, a low-k film or any III–V compound but AlN. For Si–O bonds, ωB97M-V's barriers are 13 kJ/mol (19%) too high on average for four methylsiloxanes with H₃O⁺ and OH⁻, but 30 (30%) too low against six etch rates of silica. H₃O⁺ has to stay beside the bond, and one of its own few waters attacks, so its barrier is probably higher than in a bath. Water's own path also runs in such a bath, so a barrier above water's doesn't mean that this etchant slows the step. In our own tests, three new searches in place of the one, with an earlier and less thorough way of following them up, moved 102 barriers by 4 kJ/mol (6%) on average, 13 of them by over 10, and by at most 26. Converging and vibrating the structures again in a triple-zeta basis on every atom moved 21 smaller cases' barriers by 1.2 kJ/mol (1.4%) on average, and by at most 4. The forces leave out the grid's response. Adding it, on a finer grid, moved 34 structures' free energies by 0.3 kJ/mol on average (0.4% of a typical barrier), and by at most 3.", "separate_reactants": {"about": "The zero of every level is the cluster alone at 1 mol/L, and the etchant together with its waters at 1 mol/L, each in the continuum.", "cluster": {"centre": "Si2", "centre's_charge": 1.96, "centre's_neighbours": [{"atoms": "Si2–O1", "group": "OH, which leaves", "length_ang": 1.63, "bond_order": 0.76, "charge": -0.91, "hydrogen_bonds_accepted": 0}, {"atoms": "Si2–O3", "group": "O(Si)", "length_ang": 1.622, "bond_order": 0.72, "charge": -1.02, "hydrogen_bonds_accepted": 0, "angle_from_the_leaving_atom": 111}, {"atoms": "Si2–O5", "group": "O(Si)", "length_ang": 1.616, "bond_order": 0.73, "charge": -1.02, "hydrogen_bonds_accepted": 0, "angle_from_the_leaving_atom": 106}, {"atoms": "Si2–O7", "group": "O(Si)", "length_ang": 1.622, "bond_order": 0.72, "charge": -1.02, "hydrogen_bonds_accepted": 0, "angle_from_the_leaving_atom": 111}], "highest_filled_eV": -11.045, "lowest_empty_eV": 0.694}, "etchant_with_its_waters": {"molecules": "H₃O⁺ + 3 H₂O", "highest_filled_eV": -12.24, "imaginary_modes_counted_as_real_per_cm": ["30i"]}}, "mechanism": "associative: the centre takes a new group, and the bond breaks afterwards", "lowest_path_found": [{"point": "the reactants' complex", "molecules": "Si₄H₁₀O₄ + H₃O⁺ + 3 H₂O", "energy_without_thermal_terms_by_ωB97M-V_kJ_per_mol": -34.9, "centre": "Si3", "centre's_charge": 1.94, "centre's_neighbours": [{"atoms": "Si3–O8", "group": "OH, which leaves", "length_ang": 1.615, "bond_order": 0.81, "charge": -0.91, "hydrogen_bonds_accepted": 0}, {"atoms": "Si3–O2", "group": "O(Si)", "length_ang": 1.638, "bond_order": 0.7, "charge": -1.01, "hydrogen_bonds_accepted": 1, "angle_from_the_leaving_atom": 112}, {"atoms": "Si3–O4", "group": "O(Si)", "length_ang": 1.637, "bond_order": 0.7, "charge": -1.0, "hydrogen_bonds_accepted": 1, "angle_from_the_leaving_atom": 110}, {"atoms": "Si3–O6", "group": "O(Si)", "length_ang": 1.613, "bond_order": 0.74, "charge": -1.01, "hydrogen_bonds_accepted": 0, "angle_from_the_leaving_atom": 110}], "imaginary_modes_counted_as_real_per_cm": ["14i"]}, {"point": "saddle 1", "what": "Between the two ends of its descents, Si3–O12 forms.", "unstable_mode_per_cm": "129i", "that_mode_mostly_changes": ["Si3–O12"], "free_energy_at_25_C_kJ_per_mol": {"ωB97M-V": 72.7, "PBE0-D3(BJ)": 76.2, "r²SCAN-D4": 74.6, "LC-ωPBE-D3(BJ)": 73.5, "ωB97M-V in C-PCM": 72.4}, "energy_without_thermal_terms_by_ωB97M-V_kJ_per_mol": 11.4, "note": "By ωB97M-V, with the thermal terms, it lies under a neighbouring minimum, and so is no barrier from that side.", "centre": "Si3", "centre's_charge": 1.92, "centre's_neighbours": [{"atoms": "Si3–O8", "group": "OH₂, which leaves", "length_ang": 1.76, "bond_order": 0.51, "charge": -0.72, "hydrogen_bonds_accepted": 0}, {"atoms": "Si3–O2", "group": "O(Si)", "length_ang": 1.611, "bond_order": 0.76, "charge": -1.01, "hydrogen_bonds_accepted": 0, "angle_from_the_leaving_atom": 96}, {"atoms": "Si3–O4", "group": "O(Si)", "length_ang": 1.612, "bond_order": 0.75, "charge": -1.0, "hydrogen_bonds_accepted": 0, "angle_from_the_leaving_atom": 95}, {"atoms": "Si3–O6", "group": "O(Si)", "length_ang": 1.614, "bond_order": 0.74, "charge": -1.01, "hydrogen_bonds_accepted": 0, "angle_from_the_leaving_atom": 100}, {"atoms": "Si3–O12", "group": "OH₂", "length_ang": 2.297, "bond_order": 0.2, "charge": -0.72, "hydrogen_bonds_accepted": 0, "angle_from_the_leaving_atom": 179}], "other_imaginary_modes_counted_as_real_per_cm": ["9i"]}, {"point": "intermediate 1", "what": "an adduct", "molecules": "Si₄H₁₃O₅⁺ + 3 H₂O", "free_energy_at_25_C_kJ_per_mol": {"ωB97M-V": 72.8, "PBE0-D3(BJ)": 74.9, "r²SCAN-D4": 74.2, "LC-ωPBE-D3(BJ)": 72.3, "ωB97M-V in C-PCM": 75.4}, "energy_without_thermal_terms_by_ωB97M-V_kJ_per_mol": 3.2, "centre": "Si3", "centre's_charge": 1.9, "centre's_neighbours": [{"atoms": "Si3–O8", "group": "OH₂, which leaves", "length_ang": 1.821, "bond_order": 0.46, "charge": -0.71, "hydrogen_bonds_accepted": 0}, {"atoms": "Si3–O2", "group": "O(Si)", "length_ang": 1.627, "bond_order": 0.72, "charge": -1.01, "hydrogen_bonds_accepted": 0, "angle_from_the_leaving_atom": 91}, {"atoms": "Si3–O4", "group": "O(Si)", "length_ang": 1.63, "bond_order": 0.72, "charge": -1.01, "hydrogen_bonds_accepted": 0, "angle_from_the_leaving_atom": 96}, {"atoms": "Si3–O6", "group": "O(Si)", "length_ang": 1.629, "bond_order": 0.72, "charge": -1.01, "hydrogen_bonds_accepted": 0, "angle_from_the_leaving_atom": 90}, {"atoms": "Si3–O11", "group": "OH₂", "length_ang": 1.959, "bond_order": 0.36, "charge": -0.69, "hydrogen_bonds_accepted": 0, "angle_from_the_leaving_atom": 177}]}, {"point": "saddle 2", "what": "Between the two ends of its descents, Si3–O8 breaks.", "unstable_mode_per_cm": "118i", "that_mode_mostly_changes": ["Si3–O8"], "free_energy_at_25_C_kJ_per_mol": {"ωB97M-V": 77.3, "PBE0-D3(BJ)": 81.4, "r²SCAN-D4": 79.7, "LC-ωPBE-D3(BJ)": 78.7, "ωB97M-V in C-PCM": 75.8}, "energy_without_thermal_terms_by_ωB97M-V_kJ_per_mol": 10.7, "centre": "Si3", "centre's_charge": 1.92, "centre's_neighbours": [{"atoms": "Si3–O8", "group": "OH₂, which leaves", "length_ang": 2.254, "bond_order": 0.22, "charge": -0.72, "hydrogen_bonds_accepted": 0}, {"atoms": "Si3–O2", "group": "O(Si)", "length_ang": 1.612, "bond_order": 0.75, "charge": -1.0, "hydrogen_bonds_accepted": 0, "angle_from_the_leaving_atom": 86}, {"atoms": "Si3–O4", "group": "O(Si)", "length_ang": 1.615, "bond_order": 0.73, "charge": -1.01, "hydrogen_bonds_accepted": 0, "angle_from_the_leaving_atom": 82}, {"atoms": "Si3–O6", "group": "O(Si)", "length_ang": 1.615, "bond_order": 0.75, "charge": -1.01, "hydrogen_bonds_accepted": 0, "angle_from_the_leaving_atom": 83}, {"atoms": "Si3–O10", "group": "OH₂", "length_ang": 1.766, "bond_order": 0.51, "charge": -0.72, "hydrogen_bonds_accepted": 0, "angle_from_the_leaving_atom": 178}]}, {"point": "the products' complex", "molecules": "Si₄H₁₀O₄ + H₃O⁺ + 3 H₂O", "energy_without_thermal_terms_by_ωB97M-V_kJ_per_mol": -31.3, "centre": "Si3", "centre's_charge": 1.95, "centre's_neighbours": [{"atoms": "Si3–O8", "group": "OH₃, which leaves", "length_ang": 4.116, "bond_order": 0, "charge": -0.61, "hydrogen_bonds_accepted": 0}, {"atoms": "Si3–O2", "group": "O(Si)", "length_ang": 1.629, "bond_order": 0.71, "charge": -1.01, "hydrogen_bonds_accepted": 1}, {"atoms": "Si3–O4", "group": "O(Si)", "length_ang": 1.609, "bond_order": 0.76, "charge": -1.01, "hydrogen_bonds_accepted": 0}, {"atoms": "Si3–O6", "group": "O(Si)", "length_ang": 1.628, "bond_order": 0.72, "charge": -1.0, "hydrogen_bonds_accepted": 1}, {"atoms": "Si3–O11", "group": "OH", "length_ang": 1.632, "bond_order": 0.75, "charge": -0.87, "hydrogen_bonds_accepted": 1}], "imaginary_modes_counted_as_real_per_cm": ["6i"]}], "barrier": {"range_over_the_methods_kJ_per_mol": 5.6, "that_range_as_percent_of_ωB97M-V's_barrier": 7, "by_ωB97M-V_it_runs": "from the separate reactants to saddle 2", "its_parts_by_ωB97M-V_kJ_per_mol": {"energy_in_a_vacuum": -37.2, "the_continuum": 47.9, "zero_point_energy": 9.4, "thermal_enthalpy": -0.9, "minus_T_times_entropy": 58.2}, "the_same_rise_by_the_structures'_B3LYP-D4_kJ_per_mol": 81.6}, "rates": [{"celsius": 25, "barrier_by_ωB97M-V_kJ_per_mol": 77.3, "log10_of_the_rate_per_second_with_1_mol_per_L_of_etchant": {"ωB97M-V": -0.8, "PBE0-D3(BJ)": -1.5, "r²SCAN-D4": -1.2, "LC-ωPBE-D3(BJ)": -1.0, "ωB97M-V in C-PCM": -0.5}, "log10_of_the_dilute_rate_constant_from_the_separate_reactants_by_ωB97M-V_L_per_mol_s": -0.8}, {"celsius": 80, "barrier_by_ωB97M-V_kJ_per_mol": 87.9, "log10_of_the_rate_per_second_with_1_mol_per_L_of_etchant": {"ωB97M-V": -0.1, "PBE0-D3(BJ)": -0.7, "r²SCAN-D4": -0.5, "LC-ωPBE-D3(BJ)": -0.3, "ωB97M-V in C-PCM": 0.1}}, {"celsius": 160, "barrier_by_ωB97M-V_kJ_per_mol": 102.9, "log10_of_the_rate_per_second_with_1_mol_per_L_of_etchant": {"ωB97M-V": 0.5, "PBE0-D3(BJ)": 0.1, "r²SCAN-D4": 0.3, "LC-ωPBE-D3(BJ)": 0.4, "ωB97M-V in C-PCM": 0.7}}], "other_saddles_or_held_points": {"about": "These are the structures' own B3LYP-D4 energies, with no thermal terms, above the reactants' complex. None is on the paths above.", "list": [{"between": ["the products' complex", "an adduct"], "is_a_saddle": true, "energy_kJ_per_mol": 62.6, "changing_bonds_ang": ["Si–O 2.25"]}, {"between": ["an adduct", "an adduct"], "is_a_saddle": true, "energy_kJ_per_mol": 68.8, "changing_bonds_ang": ["O–H 1.19", "O–H 1.22"]}, {"between": ["intermediate 1", "an adduct"], "is_a_saddle": true, "energy_kJ_per_mol": 84.4, "changing_bonds_ang": ["O–H 1.97", "O–H 1.35", "O–H 1.10"]}]}, "starts_in_the_search": 9346, "series": ["Si–OH, with OH or OSiH₃ on the centre, in which what changes is the number of OSiH₃ groups on the centre", "Si(OSiH₃)₃–OH with each etchant"], "structures_ang": {"the separate cluster": ["O -2.136 1.673 -0.412", "Si -0.853 0.694 -0.181", "O -0.679 -0.334 -1.424", "Si -0.400 -1.881 -1.924", "O -1.164 -0.119 1.180", "Si -0.639 -0.753 2.608", "O 0.509 1.562 -0.025", "Si 2.131 1.660 -0.311", "H -2.162 2.243 -1.194", "H -0.120 -2.741 -0.749", "H 0.766 -1.879 -2.837", "H -1.598 -2.378 -2.639", "H -0.802 -2.225 2.562", "H 0.788 -0.408 2.813", "H -1.459 -0.191 3.706", "H 2.403 2.894 -1.083", "H 2.575 0.473 -1.080", "H 2.839 1.712 0.989"], "the reactants' complex": ["Si 1.604 1.980 1.837", "O 0.700 1.030 0.806", "Si 0.885 -0.385 0.002", "O 0.166 -0.208 -1.457", "Si 0.387 0.716 -2.829", "O 2.463 -0.651 -0.203", "Si 3.753 -1.615 -0.558", "O 0.219 -1.621 0.798", "O -3.147 -0.082 0.398", "O -1.846 2.088 0.042", "O -1.923 -1.207 2.432", "O -2.331 -1.584 -1.499", "H 0.701 3.043 2.327", "H 2.101 1.153 2.960", "H 2.742 2.566 1.094", "H 0.692 2.111 -2.437", "H 1.506 0.153 -3.617", "H -0.874 0.648 -3.596", "H 3.648 -2.081 -1.961", "H 3.768 -2.780 0.358", "H 4.980 -0.809 -0.380", "H -2.750 -0.503 1.225", "H -2.661 0.818 0.265", "H -2.775 -1.432 -2.348", "H -0.547 -1.484 1.407", "H -0.940 1.869 0.343", "H -2.138 2.822 0.604", "H -2.337 -2.005 2.799", "H -1.749 -0.628 3.193", "H -1.423 -1.235 -1.612", "H -2.876 -0.688 -0.392"], "saddle 1": ["Si 1.230 -0.789 -3.241", "O 0.613 0.220 -2.085", "Si -0.035 0.271 -0.610", "O -1.600 0.610 -0.426", "Si -3.050 0.198 0.243", "O 0.709 -0.564 0.554", "Si 1.270 -0.659 2.099", "O 0.523 1.897 -0.234", "O 3.028 2.371 -0.364", "O -1.336 -3.303 1.047", "O -0.536 3.071 1.771", "O -0.740 -1.847 -1.154", "H 2.048 0.056 -4.141", "H 2.082 -1.827 -2.617", "H 0.133 -1.417 -4.011", "H -3.776 1.452 0.544", "H -3.824 -0.617 -0.721", "H -2.823 -0.573 1.487", "H 2.105 -1.877 2.202", "H 2.080 0.541 2.412", "H 0.125 -0.746 3.035", "H 0.101 2.383 0.567", "H 1.527 2.100 -0.290", "H 3.343 2.420 -1.281", "H 3.536 1.647 0.038", "H -0.568 -3.749 1.439", "H -1.670 -2.724 1.750", "H -0.611 2.460 2.523", "H -1.447 3.350 1.583", "H -1.487 -1.954 -1.762", "H -0.950 -2.402 -0.358"], "intermediate 1": ["Si 2.628 1.039 -1.414", "O 1.128 0.444 -1.107", "Si -0.079 0.152 -0.055", "O 0.283 -0.055 1.521", "Si 0.540 -1.090 2.773", "O -1.630 0.242 -0.544", "Si -3.060 1.004 -0.237", "O -0.053 -1.618 -0.481", "O -0.110 3.650 -1.689", "O -1.995 -3.112 0.370", "O -0.189 2.061 0.372", "O 2.213 -2.886 -0.441", "H 2.631 1.607 -2.781", "H 2.973 2.092 -0.428", "H 3.615 -0.064 -1.326", "H -0.638 -1.973 2.952", "H 0.750 -0.277 3.992", "H 1.742 -1.919 2.508", "H -3.245 1.179 1.223", "H -3.091 2.325 -0.907", "H -4.137 0.147 -0.780", "H 2.603 -2.840 0.447", "H -0.221 3.142 -2.509", "H 0.826 -2.121 -0.468", "H -0.836 4.295 -1.696", "H -2.838 -2.897 -0.061", "H -2.146 -2.940 1.314", "H 0.441 2.379 1.039", "H -0.165 2.706 -0.408", "H 2.867 -2.462 -1.021", "H -0.810 -2.211 -0.161"], "saddle 2": ["Si -2.304 -2.114 0.452", "O -1.652 -0.603 0.550", "Si -0.433 0.386 0.182", "O 1.003 -0.293 -0.104", "Si 2.524 -0.231 -0.731", "O -0.722 1.874 -0.373", "Si -0.695 2.836 -1.717", "O -0.804 -0.209 -1.960", "O 1.726 2.595 2.233", "O -0.164 0.908 1.848", "O -0.187 -0.903 3.665", "O 0.433 -2.537 -2.464", "H -3.209 -2.185 -0.719", "H -1.221 -3.115 0.310", "H -3.066 -2.356 1.697", "H 3.132 -1.572 -0.583", "H 3.317 0.769 0.025", "H 2.473 0.157 -2.159", "H -1.864 2.549 -2.579", "H -0.763 4.234 -1.236", "H 0.562 2.626 -2.471", "H -0.397 -1.085 -2.199", "H -1.722 -0.242 -2.270", "H 2.520 2.324 1.742", "H 1.506 3.476 1.888", "H 0.583 1.587 2.019", "H -0.163 0.189 2.577", "H 0.238 -1.721 3.359", "H -1.097 -1.162 3.887", "H 0.377 -3.110 -1.682", "H 0.069 -3.073 -3.186"], "the products' complex": ["Si 1.701 1.619 -1.892", "O 0.729 0.862 -0.764", "Si 0.878 -0.092 0.547", "O 2.097 0.398 1.477", "Si 2.867 1.390 2.549", "O -0.526 -0.059 1.370", "Si -1.432 0.973 2.322", "O -2.192 -1.506 -1.801", "O 0.176 -2.093 -2.579", "O -2.071 1.038 -1.439", "O 1.151 -1.594 -0.027", "O -2.124 -2.379 0.619", "H 2.632 0.629 -2.477", "H 0.797 2.167 -2.924", "H 2.458 2.704 -1.227", "H 3.773 0.560 3.373", "H 3.639 2.403 1.795", "H 1.857 2.055 3.406", "H -2.848 0.589 2.147", "H -1.017 0.808 3.732", "H -1.200 2.366 1.878", "H -2.231 -1.881 -0.848", "H 0.647 -2.036 -1.718", "H -1.267 -1.771 -2.171", "H -2.188 -0.486 -1.706", "H -2.230 1.576 -2.231", "H -1.122 1.152 -1.232", "H 1.328 -2.334 0.573", "H 0.286 -3.009 -2.880", "H -2.977 -2.370 1.083", "H -1.591 -1.678 1.043"]}, "run_times": ["search by a learned potential (OrbMol-v2) plus a model of solvation (31 atoms): 1,116 s on 32 vCPUs (Intel Xeon).", "convergence of saddles, with the descents to their ends, by B3LYP-D4 in C-PCM water, in PySCF, 6 runs (31 atoms): 738 to 1,231 s each on 16 vCPUs (AMD EPYC, Intel Xeon).", "relaxation of the lowest candidates by B3LYP-D4 in C-PCM water, in PySCF, 3 runs (31 atoms): 421 to 827 s each on 16 vCPUs (AMD EPYC, Intel Xeon).", "vibrations by B3LYP-D4 in C-PCM water, in PySCF, 5 runs (31 atoms): 647 to 981 s each on 32 vCPUs (AMD EPYC, Intel Xeon).", "def2-TZVPD single points in PySCF, in four functionals in SMD water, and in ωB97M-V also in C-PCM and a vacuum, 7 runs (31 atoms): 493 to 735 s each on 8 vCPUs (AMD EPYC).", "search by a learned potential (OrbMol-v2) plus a model of solvation, 2 runs (13 to 18 atoms): 213 to 310 s each on 16 vCPUs (AMD EPYC).", "relaxation of the lowest candidates by B3LYP-D4 in C-PCM water, in PySCF (18 atoms): 395 s on 8 vCPUs (AMD EPYC).", "vibrations by B3LYP-D4 in C-PCM water, in PySCF (18 atoms): 315 s on 16 vCPUs (AMD EPYC).", "relaxation of the lowest candidates by B3LYP-D4 in C-PCM water, in PySCF, 2 runs (3 to 13 atoms): 17 to 107 s each on 4 vCPUs (AMD EPYC).", "vibrations by B3LYP-D4 in C-PCM water, in PySCF, 2 runs (3 to 13 atoms): 7 to 149 s each on 4 vCPUs (AMD EPYC, Intel Xeon).", "search by a learned potential (OrbMol-v2) plus a model of solvation (3 atoms): 10 s on 4 vCPUs (AMD EPYC).", "def2-TZVPD single points in PySCF, in four functionals in SMD water, and in ωB97M-V also in C-PCM and a vacuum, 3 runs (3 to 18 atoms): 18 to 286 s each on 4 vCPUs (AMD EPYC)."]}